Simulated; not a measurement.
{"material": "Pmc2₁ InGaN₂(100) [wurtzite (11-20)] on Imma SiB₃(110)", "family": "junctions of semiconductors and insulators", "design": {"substrate": "SiB3", "film": "InGaN2", "fit": 1}, "method": "One abrupt interface between two stoichiometric slabs in vacuum, at 0 K, with the film strained to the substrate. Indices are on the axes of each space group's standard setting. Each crystal was relaxed beforehand in r²SCAN+rVV10 in VASP. The learned potential PET-MAD ranked its faces and endings, and with D3 chose the arrangement, and but for magnetic metals and some other magnets set the film's thinning and inner displacements and each slab's far face, which DFT holds as they are. r²SCAN+rVV10 in our DFT code (PAW, 480 eV, dipole correction) relaxed up to 6 Å on each side of the interface, and the same atoms of each slab alone, for up to three pairs of endings. The values are those of the pair with the highest work of separation less the cost of its two cuts, which is the potential's less what the bare slabs gain in DFT. Band edges are those of the unstrained bulk crystals in HSE06, plus any spin–orbit shift from r²SCAN in VASP, lined up by the atoms' potentials in each slab's middle, and followed to the interface along any field there.", "check_against_measurements": {"summary": "The valence offsets were compared with published measurements on 103 pairs, whatever face was measured, and the conduction offsets on 40, many of them derived from measured gaps. They were 0.91 and 0.93 eV off (root mean square). Half of the valence offsets were within 0.38 eV, but 19 missed by over 1 eV, and the worst by 3.9 eV. Sorted afterwards, those with a face that is said to be made neutral by a partly filled plane, or with a warning of a field, did no better than predicting no change, and those with a gap of over 6 eV were about 1.2 eV off. The work and the dipole are unchecked. About a fifth of the library was added after this comparison: most of its magnets, ordered alloys and semimetals, every crystal of over 24 atoms, and those with Pr, Nd or a noble gas.", "properties": {"valence offset": {"bar": "missed, with a mean error in a change of 0.92 eV, against a bar of 0.35 and 1.76 for predicting no change", "least_change_taken_as_resolved": "0.95 eV"}, "conduction offset": {"bar": "missed, with a mean error in a change of 0.70 eV, against a bar of 0.35 and 1.42 for predicting no change", "least_change_taken_as_resolved": "0.95 eV"}}}, "known_limit": "Our DFT code often warns that a k-mesh, which is shifted off Γ, lacks the crystal's symmetry. For 107 bulk crystals with that warning, the HSE06 gaps were within 0.1 eV of VASP's. Its effect on the slabs is untested.", "warnings": ["Under this face, InGaN₂'s ordered cell has planes with unlike shares of In and Ga, where a random alloy's are alike. So its bare levels and the values belong to this ordering and ending, and needn't be the alloy's.", "Only those faces of SiB₃ that have small cells were tried, so it may have one of lower energy.", "InGaN₂ is a small ordered cell, which stands for a crystal whose mixed atoms are usually disordered. Its gap and band edges may differ from a random one's by a few tenths of an eV.", "Nothing tests how far the two crystals would react in time, or whether this interface could be grown. Other faces, endings or oxygen contents can give very different values."], "caution": "Some of these results are doubtful; see the notes after them.", "substrate": {"formula": "SiB3", "space_group": "Imma", "lattice_lengths_A": [8.352, 12.542, 6.2], "face": "(110)", "cells_in_the_ending": 1, "outer_planes_before_relaxing": "B, SiB₂ at 0.4 Å, B₂ at 1.1 Å, Si₂B₂ at 1.6 Å", "on_the_relaxed_bare_face": "each element's outermost atom lies at a depth of 0.0 Å for B and 0.7 Å for Si", "hse06_gap_eV": 2.19, "r2scan_rvv10_gap_without_spin_orbit_coupling_eV": 1.53, "spin_orbit_coupling_included": false, "bare_ionisation_energy_eV": 5.45, "bare_electron_affinity_eV": 3.26}, "film": {"formula": "InGaN2", "space_group": "Pmc2_1", "lattice_lengths_A": [3.341, 5.848, 5.45], "face": "(100)", "cells_in_the_ending": 1, "outer_planes_before_relaxing": "In₂N₂, Ga₂N₂ at 1.7 Å", "on_the_relaxed_bare_face": "each element's outermost atom lies at a depth of 0.0 Å for N, 0.1 Å for In and 1.7 Å for Ga", "note": "The lattice lengths are the unstrained crystal's, and the bare levels the strained film's.", "hse06_gap_eV": 1.59, "r2scan_rvv10_gap_without_spin_orbit_coupling_eV": 0.82, "spin_orbit_coupling_included": true, "bare_ionisation_energy_eV": 5.48, "bare_electron_affinity_eV": 3.89}, "fit": "3 cells of InGaN₂(100) on 2 of SiB₃(110), with [01-1] along [1-11], in 93.4 Å² and 392 atoms; the film is strained by +2.1% and −4.3% in the plane and +1.1% along its normal", "values": {"valence_offset_eV": -0.45, "conduction_offset_eV": -1.05, "work_of_separation_J_per_m2": 2.85, "shortest_distance_across_A": 1.42, "interface_dipole_eV": -0.42, "alignment": "staggered (type II), with the lower conduction edge in InGaN₂ and the higher valence edge in SiB₃"}, "standard_errors": {"work_of_separation_J_per_m2": 0.03, "valence_offset_eV": 0.1, "conduction_offset_eV": 0.1, "interface_dipole_eV": 0.52, "shortest_distance_across_A": 0.04}, "definitions": {"valence_offset_eV": "The film's valence edge less the substrate's.", "conduction_offset_eV": "The film's conduction edge less the substrate's.", "work_of_separation_J_per_m2": "The energy to part the interface into two relaxed slabs, with the film still strained.", "shortest_distance_across_A": "The shortest distance between an atom of the substrate and one of the film.", "interface_dipole_eV": "How far joining raises the film's levels against the substrate's, from where a common vacuum level puts them.", "standard_errors": "Rough allowances for tied endings, a field in a slab, charge in r²SCAN's bands or a semimetal's gap on the k-mesh. They aren't statistical, and leave out the method's own error."}, "search": ["the learned potential PET-MAD, with D3's dispersion, relaxed 32 placings of 2 pairs of endings, and has a work of separation of 3.03 J/m² for this one", "SiB₃ ends, before relaxing and in one cell of its face, in B, SiB₂ at 0.4 Å, B₂ at 1.1 Å, Si₂B₂ at 1.6 Å", "InGaN₂ ends, before relaxing and in one cell of its face, in In₂N₂, Ga₂N₂ at 1.7 Å", "InGaN₂'s indices are on its ordered cell's axes, and its (100) is the (11-20) face of its parent wurtzite"], "other_endings": ["in the same DFT with InGaN₂ ending in Ga₂N₂, In₂N₂ at 1.7 Å, which ranks 0.06 J/m² behind: valence offset −0.64 eV, conduction offset −1.24 eV, dipole +0.62 eV and work of separation 2.78 J/m², with a bare ionisation energy of 6.71 eV for InGaN₂ and N–B nearest across (its joined cell's furthest atom, of Si, moved 0.51 Å; less sure, for states deep in a bare slab's gap)", "another pair of endings ties with the first, in this ranking or in the potential's alone, so its values could have come first"], "bonding": "shortest distance across 1.42 Å (N–B, the film's atom first); contacts within 1.17 times their covalent radii and 0.7 Å of both atoms' shortest: N–B 3.2 per nm² at 1.42–1.50 Å, N–Si 2.1 per nm² at 1.73–1.74 Å, In–B 4.3 per nm² at 2.18–2.42 Å, In–Si 1.1 per nm² at 2.63 Å", "structure": {"cell_A": [[3.1, 7.534, 0.0], [-9.299, 7.534, 0.0], [0.0, 0.0, 60.48]], "symbols": "B B B Si B B Si B B Si B B Si B B B B B B Si B B Si B B Si B B Si B B B B B B Si B B Si B B Si B B Si B B B B B B Si B B Si B B Si B B Si B B B B B B Si B B Si B B Si B B Si B B B B B B Si B B Si B B Si B B Si B B B B B B Si B B Si B B Si B B Si B B B B B B Si B B Si B B Si B B Si B B B B B B Si B B Si B B Si B B Si B B B B B B Si B B Si B B Si B B Si B B B B B B Si B B Si B B Si B B Si B B B B B B Si B B Si B B Si B B Si B B B B B B Si B B Si B B Si B B Si B B B B B B Si B B Si B B Si B B Si B B B Ga Ga N N In In N N Ga Ga N N In In N N Ga Ga N N In In N N Ga Ga N N In In N N Ga Ga N N In In N N Ga Ga N N In In N N Ga Ga N N In In N N Ga Ga N N In In N N Ga Ga N N In In N N Ga Ga N N In In N N Ga Ga N N In In N N Ga Ga N N In In N N Ga Ga N N In In N N Ga Ga N N In In N N Ga Ga N N In In N N Ga Ga N N In In N N Ga Ga N N In In N N Ga Ga N N In In N N Ga Ga N N In In N N Ga Ga N N In In N N Ga Ga N N In In N N", "substrate_atoms": 224, "positions_from_the_learned_potential_A": [[-6.2, 9.46, 6.71], [-5.36, 8.09, 6.94], [-6.98, 8.06, 6.95], [0.01, 3.08, 7.28], [-4.73, 9.58, 7.54], [-7.66, 9.53, 7.58], [-6.58, 12.47, 8.16], [-6.18, 10.51, 8.09], [0.04, 7.03, 8.06], [0.41, 5.08, 8.25], [-4.71, 8.0, 8.53], [-7.59, 7.96, 8.56], [-6.15, 14.57, 9.0], [-5.2, 9.56, 9.28], [-7.15, 9.53, 9.31], [-6.15, 8.05, 9.59], [0.04, 4.18, 10.06], [-0.95, 2.71, 10.36], [0.98, 2.67, 10.39], [-6.19, 12.68, 10.57], [-1.38, 4.28, 11.08], [1.42, 4.22, 11.13], [0.41, 7.19, 11.43], [0.02, 5.19, 11.58], [-0.01, 1.8, 11.6], [2.72, 7.33, 11.71], [-4.52, 10.31, 12.07], [-7.91, 10.25, 12.11], [-6.22, 9.41, 12.66], [-0.96, 4.32, 12.79], [0.96, 4.29, 12.82], [-0.02, 2.83, 13.14], [-6.22, 14.01, 13.51], [-5.24, 12.55, 13.84], [-7.16, 12.52, 13.86], [-0.02, 7.42, 13.99], [-1.71, 6.59, 14.55], [1.68, 6.53, 14.58], [-0.39, 1.96, 14.94], [3.08, 7.5, 15.05], [-6.18, 11.65, 15.08], [-5.81, 9.66, 15.19], [-1.68, 5.09, 15.55], [1.71, 5.03, 15.58], [0.02, 4.2, 16.14], [-2.14, 6.64, 16.27], [2.14, 6.6, 16.29], [-6.18, 12.68, 16.62], [-6.18, 8.79, 16.99], [-0.96, 7.33, 17.31], [0.96, 7.3, 17.33], [0.02, 2.2, 17.47], [-7.59, 8.9, 18.02], [-4.78, 8.85, 18.06], [-5.81, 11.81, 18.41], [-6.18, 9.81, 18.53], [-0.02, 6.43, 18.55], [-0.39, 4.44, 18.67], [-1.42, 7.4, 19.02], [1.39, 7.35, 19.06], [-6.22, 14.04, 19.62], [-7.16, 8.95, 19.75], [-5.24, 8.92, 19.77], [-0.02, 7.46, 20.1], [-0.02, 3.57, 20.46], [-8.34, 9.64, 20.79], [-4.06, 9.61, 20.81], [-6.22, 12.05, 20.94], [1.39, 3.68, 21.5], [-1.42, 3.63, 21.53], [-0.39, 6.59, 21.89], [-0.02, 4.6, 22.0], [0.02, 1.21, 22.03], [-2.71, 6.76, 22.14], [-7.88, 9.72, 22.5], [-4.49, 9.66, 22.53], [-6.18, 8.82, 23.09], [0.96, 3.73, 23.22], [-0.96, 3.7, 23.24], [0.02, 2.24, 23.57], [-6.18, 13.42, 23.94], [-7.16, 11.96, 24.26], [-5.24, 11.93, 24.29], [0.02, 6.83, 24.42], [1.71, 6.0, 24.97], [-1.69, 5.93, 25.0], [0.42, 1.38, 25.37], [-6.17, 14.46, 25.47], [-6.22, 11.07, 25.53], [-6.55, 9.07, 25.68], [1.69, 4.51, 25.97], [-1.71, 4.42, 25.98], [0.01, 3.56, 26.48], [2.14, 6.07, 26.69], [-2.16, 5.97, 26.7], [-6.21, 12.1, 27.08], [-6.17, 8.21, 27.52], [0.93, 6.78, 27.67], [-1.01, 6.68, 27.71], [-0.06, 1.71, 28.08], [-4.81, 8.27, 28.69], [-7.63, 8.25, 28.56], [-6.51, 11.24, 28.95], [-6.24, 9.22, 29.03], [0.02, 5.82, 28.87], [0.47, 3.82, 28.91], [1.35, 6.88, 29.35], [-1.46, 6.61, 29.4], [-6.33, 14.01, 30.26], [-5.37, 8.6, 30.44], [-7.04, 8.18, 30.19], [0.0, 6.75, 30.36], [0.0, 9.46, 6.71], [0.84, 8.09, 6.94], [-0.78, 8.06, 6.95], [-3.09, 10.61, 7.28], [-1.63, 2.04, 7.54], [-1.46, 9.53, 7.58], [-3.48, 4.94, 8.16], [-3.08, 2.97, 8.09], [-6.16, 7.03, 8.06], [-5.79, 5.08, 8.25], [1.49, 8.0, 8.53], [-1.39, 7.96, 8.56], [-3.05, 7.03, 9.0], [-2.1, 2.02, 9.28], [-0.95, 9.53, 9.31], [0.05, 8.05, 9.59], [-3.06, 11.72, 10.06], [-4.05, 10.24, 10.36], [-2.12, 10.2, 10.39], [-3.09, 5.14, 10.57], [-4.48, 11.81, 11.08], [-4.78, 4.22, 11.13], [-5.79, 7.19, 11.43], [-6.18, 5.19, 11.58], [-3.11, 9.33, 11.6], [-3.48, 7.33, 11.71], [-1.42, 2.77, 12.07], [-1.71, 10.25, 12.11], [-0.02, 9.41, 12.66], [-4.06, 11.86, 12.79], [-5.24, 4.29, 12.82], [-3.12, 10.37, 13.14], [-3.12, 6.47, 13.51], [-2.14, 5.02, 13.84], [-4.06, 4.98, 13.86], [-6.22, 7.42, 13.99], [-7.91, 6.59, 14.55], [-4.52, 6.53, 14.58], [-3.49, 9.49, 14.94], [-3.12, 7.5, 15.05], [-3.08, 4.12, 15.08], [0.39, 9.66, 15.19], [-4.78, 12.62, 15.55], [-4.49, 5.03, 15.58], [-3.08, 11.73, 16.14], [-5.24, 14.17, 16.27], [-4.06, 6.6, 16.29], [-3.08, 5.15, 16.62], [0.02, 8.79, 16.99], [-7.16, 7.33, 17.31], [-5.24, 7.3, 17.33], [-3.08, 9.74, 17.47], [-1.39, 8.9, 18.02], [1.42, 8.85, 18.06], [-2.71, 4.27, 18.41], [0.02, 9.81, 18.53], [-6.22, 6.43, 18.55], [-3.49, 11.98, 18.67], [-7.62, 7.4, 19.02], [-4.81, 7.35, 19.06], [-3.12, 6.51, 19.62], [-0.96, 8.95, 19.75], [0.96, 8.92, 19.77], [-6.22, 7.46, 20.1], [-3.12, 11.1, 20.46], [-2.14, 9.64, 20.79], [-0.96, 2.08, 20.81], [-3.12, 4.52, 20.94], [-1.71, 11.22, 21.5], [-4.52, 11.16, 21.53], [-6.59, 6.59, 21.89], [-3.12, 12.13, 22.0], [-3.08, 8.75, 22.03], [-5.81, 14.29, 22.14], [-1.68, 9.72, 22.5], [-1.39, 2.13, 22.53], [0.02, 8.82, 23.09], [-2.14, 11.27, 23.22], [-4.06, 11.23, 23.24], [-3.08, 9.78, 23.57], [-3.08, 5.88, 23.94], [-4.06, 4.43, 24.26], [-2.14, 4.39, 24.29], [-6.18, 6.83, 24.42], [-4.49, 6.0, 24.97], [-4.78, 13.48, 25.01], [-2.74, 8.89, 25.37], [-3.09, 6.89, 25.48], [-3.13, 3.52, 25.47], [-0.43, 9.07, 25.6], [-4.53, 4.5, 25.94], [-4.82, 11.99, 26.01], [-3.12, 11.1, 26.5], [-4.06, 6.03, 26.73], [-5.22, 13.56, 26.73], [-3.14, 4.5, 26.97], [-0.13, 8.2, 27.41], [-5.19, 6.73, 27.89], [-7.15, 6.72, 27.78], [-3.19, 9.12, 27.98], [1.28, 8.36, 28.43], [-1.54, 8.16, 28.5], [-3.51, 3.63, 28.7], [-0.18, 9.18, 28.92], [-6.22, 5.78, 28.99], [-2.71, 11.33, 28.92], [-4.81, 6.7, 29.69], [-7.64, 6.75, 29.46], [-2.92, 5.35, 30.1], [0.75, 8.34, 30.11], [-1.02, 8.14, 30.28], [-6.37, 6.39, 30.62], [-5.72, 9.59, 53.42], [-5.96, 6.49, 53.43], [-6.22, 11.32, 53.77], [-6.77, 8.11, 53.75], [-3.58, 7.5, 52.09], [-8.05, 8.37, 52.08], [-4.47, 9.46, 51.97], [0.57, 2.9, 51.99], [-5.51, 9.61, 50.29], [-6.12, 6.31, 50.29], [-6.27, 11.39, 50.35], [-6.78, 8.14, 50.34], [-3.62, 7.51, 48.64], [-8.02, 8.4, 48.64], [-4.48, 9.49, 48.64], [0.54, 2.91, 48.64], [-5.49, 9.61, 46.95], [-6.13, 6.3, 46.95], [-6.28, 11.38, 46.95], [-6.76, 8.14, 46.95], [-3.62, 7.51, 45.26], [-8.02, 8.4, 45.26], [-4.48, 9.49, 45.26], [0.54, 2.91, 45.26], [-5.49, 9.61, 43.57], [-6.13, 6.3, 43.57], [-6.28, 11.38, 43.57], [-6.76, 8.14, 43.58], [-3.62, 7.51, 41.88], [-8.02, 8.4, 41.89], [-4.48, 9.49, 41.89], [0.54, 2.91, 41.89], [-5.49, 9.61, 40.2], [-6.13, 6.3, 40.2], [-6.28, 11.38, 40.2], [-6.76, 8.14, 40.2], [-3.62, 7.51, 38.51], [-8.02, 8.4, 38.51], [-4.48, 9.49, 38.51], [0.54, 2.91, 38.51], [-5.49, 9.61, 36.82], [-6.13, 6.3, 36.82], [-6.28, 11.38, 36.82], [-6.76, 8.14, 36.82], [-3.62, 7.51, 35.15], [-8.06, 8.34, 35.2], [-4.46, 9.48, 35.12], [0.53, 2.83, 35.26], [-5.5, 9.48, 33.47], [-6.19, 6.3, 33.46], [-6.22, 11.27, 33.44], [-6.83, 8.13, 33.51], [-3.53, 7.42, 31.76], [-8.18, 8.68, 31.93], [-4.72, 9.29, 31.6], [0.22, 3.08, 32.15], [1.52, 7.08, 53.42], [1.27, 3.98, 53.43], [1.01, 8.81, 53.77], [0.46, 5.59, 53.75], [-5.64, 12.52, 52.09], [-0.82, 5.86, 52.08], [2.76, 6.95, 51.97], [-1.5, 7.92, 51.99], [1.73, 7.1, 50.29], [1.11, 3.8, 50.29], [0.97, 8.88, 50.35], [0.45, 5.63, 50.34], [-5.69, 12.53, 48.64], [-0.79, 5.89, 48.64], [2.75, 6.98, 48.64], [-1.52, 7.93, 48.64], [1.75, 7.1, 46.95], [1.1, 3.79, 46.95], [0.96, 8.87, 46.95], [0.48, 5.63, 46.95], [-5.69, 12.53, 45.26], [-0.79, 5.89, 45.26], [2.75, 6.98, 45.26], [-1.52, 7.93, 45.26], [1.75, 7.1, 43.57], [1.1, 3.79, 43.57], [0.96, 8.87, 43.57], [0.48, 5.63, 43.58], [-5.69, 12.53, 41.88], [-0.79, 5.89, 41.89], [2.75, 6.98, 41.89], [-1.52, 7.93, 41.89], [1.75, 7.1, 40.2], [1.1, 3.79, 40.2], [0.96, 8.87, 40.2], [0.48, 5.63, 40.2], [-5.69, 12.53, 38.51], [-0.79, 5.89, 38.51], [2.75, 6.98, 38.51], [-1.52, 7.93, 38.51], [1.75, 7.1, 36.82], [1.1, 3.79, 36.82], [0.96, 8.87, 36.82], [0.48, 5.63, 36.82], [-5.67, 12.52, 35.11], [-0.82, 5.91, 35.16], [2.76, 6.95, 35.16], [-1.53, 7.96, 35.08], [1.77, 7.06, 33.45], [1.17, 3.73, 33.7], [0.93, 8.82, 33.41], [0.6, 5.57, 33.68], [-5.48, 11.99, 31.6], [-0.33, 5.2, 31.83], [-6.35, 14.34, 31.94], [-1.74, 8.54, 31.54], [-3.65, 4.57, 53.42], [-0.79, 9.0, 53.43], [-4.15, 6.3, 53.77], [-1.61, 10.62, 53.75], [-1.51, 2.48, 52.09], [-2.88, 10.88, 52.08], [-2.4, 4.44, 51.97], [-6.67, 5.41, 51.99], [-3.44, 4.59, 50.29], [-0.96, 8.83, 50.29], [-4.2, 6.37, 50.35], [-1.62, 10.66, 50.34], [-1.56, 2.49, 48.64], [-2.85, 10.91, 48.64], [-2.41, 4.47, 48.64], [-3.59, 12.95, 48.64], [-3.42, 4.59, 46.95], [-0.96, 8.81, 46.95], [-4.21, 6.36, 46.95], [-1.59, 10.65, 46.95], [-1.56, 2.49, 45.26], [-2.85, 10.91, 45.26], [-2.41, 4.47, 45.26], [-3.59, 12.95, 45.26], [-3.42, 4.59, 43.57], [-0.96, 8.81, 43.57], [-4.21, 6.36, 43.57], [-1.59, 10.65, 43.58], [-1.56, 2.49, 41.88], [-2.85, 10.91, 41.89], [-2.41, 4.47, 41.89], [-3.59, 12.95, 41.89], [-3.42, 4.59, 40.2], [-0.96, 8.81, 40.2], [-4.21, 6.36, 40.2], [-1.59, 10.65, 40.2], [-1.56, 2.49, 38.51], [-2.85, 10.91, 38.51], [-2.41, 4.47, 38.51], [-3.59, 12.95, 38.51], [-3.42, 4.59, 36.82], [-0.96, 8.81, 36.82], [-4.21, 6.36, 36.82], [-1.59, 10.65, 36.82], [-1.58, 2.48, 35.08], [-2.83, 10.9, 35.09], [-2.44, 4.47, 35.09], [-6.67, 5.41, 35.14], [-3.48, 4.63, 33.4], [-0.97, 8.87, 33.39], [-4.24, 6.41, 33.44], [-1.66, 10.71, 33.32], [-1.72, 2.4, 31.55], [-2.71, 10.57, 31.41], [-2.47, 4.63, 31.7], [-6.6, 5.49, 31.76]], "relaxed_positions_A": [[-6.2, 9.46, 6.71], [-5.36, 8.09, 6.94], [-6.98, 8.06, 6.95], [0.01, 3.08, 7.28], [-4.73, 9.58, 7.54], [-7.66, 9.53, 7.58], [-6.58, 12.47, 8.16], [-6.18, 10.51, 8.09], [0.04, 7.03, 8.06], [0.41, 5.08, 8.25], [-4.71, 8.0, 8.53], [-7.59, 7.96, 8.56], [-6.15, 14.57, 9.0], [-5.2, 9.56, 9.28], [-7.15, 9.53, 9.31], [-6.15, 8.05, 9.59], [0.04, 4.18, 10.06], [-0.95, 2.71, 10.36], [0.98, 2.67, 10.39], [-6.19, 12.68, 10.57], [-1.38, 4.28, 11.08], [1.42, 4.22, 11.13], [0.41, 7.19, 11.43], [0.02, 5.19, 11.58], [-0.01, 1.8, 11.6], [2.72, 7.33, 11.71], [-4.52, 10.31, 12.07], [-7.91, 10.25, 12.11], [-6.22, 9.41, 12.66], [-0.96, 4.32, 12.79], [0.96, 4.29, 12.82], [-0.02, 2.83, 13.14], [-6.22, 14.01, 13.51], [-5.24, 12.55, 13.84], [-7.16, 12.52, 13.86], [-0.02, 7.42, 13.99], [-1.71, 6.59, 14.55], [1.68, 6.53, 14.58], [-0.39, 1.96, 14.94], [3.08, 7.5, 15.05], [-6.18, 11.65, 15.08], [-5.81, 9.66, 15.19], [-1.68, 5.09, 15.55], [1.71, 5.03, 15.58], [0.02, 4.2, 16.14], [-2.14, 6.64, 16.27], [2.14, 6.6, 16.29], [-6.18, 12.68, 16.62], [-6.18, 8.79, 16.99], [-0.96, 7.33, 17.31], [0.96, 7.3, 17.33], [0.02, 2.2, 17.47], [-7.59, 8.9, 18.02], [-4.78, 8.85, 18.06], [-5.81, 11.81, 18.41], [-6.18, 9.81, 18.53], [-0.02, 6.43, 18.55], [-0.39, 4.44, 18.67], [-1.42, 7.4, 19.02], [1.39, 7.35, 19.06], [-6.22, 14.04, 19.62], [-7.16, 8.95, 19.75], [-5.24, 8.92, 19.77], [-0.02, 7.46, 20.1], [-0.02, 3.57, 20.46], [-8.34, 9.64, 20.79], [-4.06, 9.61, 20.81], [-6.22, 12.05, 20.94], [1.39, 3.68, 21.5], [-1.42, 3.63, 21.53], [-0.39, 6.59, 21.89], [-0.02, 4.6, 22.0], [0.02, 1.21, 22.03], [-2.71, 6.76, 22.14], [-7.88, 9.72, 22.5], [-4.49, 9.66, 22.53], [-6.18, 8.82, 23.09], [0.96, 3.73, 23.22], [-0.96, 3.7, 23.24], [0.02, 2.24, 23.57], [-6.18, 13.42, 23.94], [-7.16, 11.96, 24.26], [-5.24, 11.93, 24.29], [0.02, 6.83, 24.42], [1.71, 6.0, 24.97], [-1.68, 5.93, 25.01], [0.37, 1.39, 25.38], [-6.19, 14.47, 25.48], [-6.21, 11.07, 25.52], [-6.6, 9.08, 25.66], [1.69, 4.5, 25.97], [-1.7, 4.41, 26.0], [0.02, 3.56, 26.55], [2.13, 6.06, 26.68], [-2.16, 5.97, 26.71], [-6.23, 12.1, 27.08], [-6.21, 8.21, 27.47], [0.93, 6.76, 27.68], [-1.02, 6.67, 27.74], [-0.05, 1.68, 28.17], [-4.83, 8.35, 28.57], [-7.59, 8.24, 28.62], [-6.62, 11.29, 28.95], [-6.23, 9.28, 28.98], [0.01, 5.8, 28.86], [0.33, 3.79, 29.01], [1.36, 6.81, 29.35], [-1.43, 6.59, 29.46], [-6.32, 13.87, 30.26], [-5.39, 8.93, 30.55], [-6.74, 8.0, 30.19], [0.04, 6.68, 30.41], [0.0, 9.46, 6.71], [0.84, 8.09, 6.94], [-0.78, 8.06, 6.95], [-3.09, 10.61, 7.28], [-1.63, 2.04, 7.54], [-1.46, 9.53, 7.58], [-3.48, 4.94, 8.16], [-3.08, 2.97, 8.09], [-6.16, 7.03, 8.06], [-5.79, 5.08, 8.25], [1.49, 8.0, 8.53], [-1.39, 7.96, 8.56], [-3.05, 7.03, 9.0], [-2.1, 2.02, 9.28], [-0.95, 9.53, 9.31], [0.05, 8.05, 9.59], [-3.06, 11.72, 10.06], [-4.05, 10.24, 10.36], [-2.12, 10.2, 10.39], [-3.09, 5.14, 10.57], [-4.48, 11.81, 11.08], [-4.78, 4.22, 11.13], [-5.79, 7.19, 11.43], [-6.18, 5.19, 11.58], [-3.11, 9.33, 11.6], [-3.48, 7.33, 11.71], [-1.42, 2.77, 12.07], [-1.71, 10.25, 12.11], [-0.02, 9.41, 12.66], [-4.06, 11.86, 12.79], [-5.24, 4.29, 12.82], [-3.12, 10.37, 13.14], [-3.12, 6.47, 13.51], [-2.14, 5.02, 13.84], [-4.06, 4.98, 13.86], [-6.22, 7.42, 13.99], [-7.91, 6.59, 14.55], [-4.52, 6.53, 14.58], [-3.49, 9.49, 14.94], [-3.12, 7.5, 15.05], [-3.08, 4.12, 15.08], [0.39, 9.66, 15.19], [-4.78, 12.62, 15.55], [-4.49, 5.03, 15.58], [-3.08, 11.73, 16.14], [-5.24, 14.17, 16.27], [-4.06, 6.6, 16.29], [-3.08, 5.15, 16.62], [0.02, 8.79, 16.99], [-7.16, 7.33, 17.31], [-5.24, 7.3, 17.33], [-3.08, 9.74, 17.47], [-1.39, 8.9, 18.02], [1.42, 8.85, 18.06], [-2.71, 4.27, 18.41], [0.02, 9.81, 18.53], [-6.22, 6.43, 18.55], [-3.49, 11.98, 18.67], [-7.62, 7.4, 19.02], [-4.81, 7.35, 19.06], [-3.12, 6.51, 19.62], [-0.96, 8.95, 19.75], [0.96, 8.92, 19.77], [-6.22, 7.46, 20.1], [-3.12, 11.1, 20.46], [-2.14, 9.64, 20.79], [-0.96, 2.08, 20.81], [-3.12, 4.52, 20.94], [-1.71, 11.22, 21.5], [-4.52, 11.16, 21.53], [-6.59, 6.59, 21.89], [-3.12, 12.13, 22.0], [-3.08, 8.75, 22.03], [-5.81, 14.29, 22.14], [-1.68, 9.72, 22.5], [-1.39, 2.13, 22.53], [0.02, 8.82, 23.09], [-2.14, 11.27, 23.22], [-4.06, 11.23, 23.24], [-3.08, 9.78, 23.57], [-3.08, 5.88, 23.94], [-4.06, 4.43, 24.26], [-2.14, 4.39, 24.29], [-6.18, 6.83, 24.42], [-4.49, 6.0, 24.97], [-4.78, 13.48, 25.01], [-2.73, 8.89, 25.37], [-3.09, 6.9, 25.5], [-3.12, 3.52, 25.48], [-0.43, 9.07, 25.63], [-4.52, 4.5, 25.95], [-4.82, 11.99, 26.03], [-3.11, 11.11, 26.5], [-4.04, 6.03, 26.75], [-5.24, 13.57, 26.73], [-3.13, 4.49, 27.0], [-0.12, 8.18, 27.43], [-5.22, 6.76, 27.88], [-7.17, 6.74, 27.78], [-3.14, 9.13, 27.96], [1.3, 8.31, 28.46], [-1.53, 8.14, 28.57], [-3.46, 3.59, 28.73], [-0.16, 9.15, 28.98], [-6.23, 5.73, 28.92], [-2.67, 11.3, 28.96], [-5.03, 6.92, 29.7], [-7.65, 6.67, 29.47], [-2.55, 5.02, 30.22], [0.78, 8.27, 30.16], [-0.98, 8.09, 30.36], [-6.35, 6.18, 30.62], [-5.56, 9.49, 53.48], [-5.81, 6.38, 53.49], [-6.07, 11.22, 53.82], [-6.62, 8.0, 53.8], [-3.42, 7.39, 52.14], [-7.9, 8.26, 52.13], [-4.32, 9.35, 52.02], [0.72, 2.79, 52.04], [-5.35, 9.51, 50.35], [-5.97, 6.21, 50.35], [-6.11, 11.29, 50.4], [-6.63, 8.04, 50.4], [-3.47, 7.4, 48.69], [-7.87, 8.29, 48.7], [-4.33, 9.38, 48.7], [0.7, 2.8, 48.7], [-5.33, 9.51, 47.01], [-5.98, 6.19, 47.01], [-6.12, 11.27, 47.01], [-6.6, 8.04, 47.01], [-3.47, 7.4, 45.32], [-7.87, 8.29, 45.32], [-4.33, 9.38, 45.32], [0.7, 2.8, 45.32], [-5.33, 9.51, 43.63], [-5.98, 6.19, 43.63], [-6.12, 11.27, 43.63], [-6.6, 8.04, 43.63], [-3.47, 7.4, 41.94], [-7.87, 8.29, 41.94], [-4.33, 9.38, 41.94], [0.7, 2.8, 41.94], [-5.33, 9.51, 40.25], [-5.98, 6.19, 40.25], [-6.12, 11.27, 40.25], [-6.6, 8.04, 40.25], [-3.47, 7.4, 38.56], [-7.87, 8.29, 38.57], [-4.33, 9.38, 38.56], [0.7, 2.8, 38.56], [-5.33, 9.51, 36.88], [-5.98, 6.19, 36.88], [-6.12, 11.27, 36.87], [-6.6, 8.04, 36.88], [-3.48, 7.38, 35.16], [-7.9, 8.23, 35.25], [-4.29, 9.37, 35.19], [0.66, 2.7, 35.36], [-5.36, 9.42, 33.57], [-5.99, 6.18, 33.5], [-6.08, 11.19, 33.54], [-6.63, 8.01, 33.57], [-3.54, 7.3, 31.56], [-7.98, 8.46, 32.0], [-4.64, 9.42, 31.65], [0.47, 2.86, 32.24], [1.67, 6.98, 53.48], [1.42, 3.87, 53.49], [1.16, 8.71, 53.82], [0.61, 5.49, 53.8], [-5.49, 12.42, 52.14], [-0.66, 5.75, 52.13], [2.92, 6.84, 52.02], [-1.35, 7.82, 52.04], [1.88, 7.0, 50.35], [1.26, 3.7, 50.35], [1.12, 8.78, 50.4], [0.6, 5.53, 50.4], [-5.54, 12.43, 48.69], [-0.63, 5.78, 48.7], [2.91, 6.87, 48.7], [-1.37, 7.82, 48.7], [1.9, 7.0, 47.01], [1.25, 3.68, 47.01], [1.11, 8.76, 47.01], [0.63, 5.52, 47.01], [-5.54, 12.43, 45.32], [-0.63, 5.78, 45.32], [2.91, 6.87, 45.32], [-1.37, 7.82, 45.32], [1.9, 7.0, 43.63], [1.25, 3.68, 43.63], [1.11, 8.76, 43.63], [0.63, 5.52, 43.63], [-5.54, 12.43, 41.94], [-0.63, 5.78, 41.94], [2.91, 6.87, 41.94], [-1.37, 7.82, 41.94], [1.9, 7.0, 40.25], [1.25, 3.68, 40.25], [1.11, 8.76, 40.25], [0.63, 5.52, 40.25], [-5.54, 12.43, 38.56], [-0.63, 5.78, 38.57], [2.91, 6.87, 38.56], [-1.37, 7.82, 38.56], [1.9, 7.0, 36.88], [1.25, 3.68, 36.88], [1.11, 8.76, 36.87], [0.63, 5.52, 36.88], [-5.51, 12.43, 35.18], [-0.67, 5.81, 35.2], [2.91, 6.85, 35.21], [-1.39, 7.86, 35.14], [1.88, 6.94, 33.52], [1.31, 3.59, 33.8], [1.03, 8.69, 33.48], [0.75, 5.42, 33.73], [-5.43, 11.96, 31.7], [-0.05, 5.02, 31.83], [-6.25, 14.24, 31.96], [-1.73, 8.47, 31.6], [-3.5, 4.47, 53.48], [-0.64, 8.89, 53.49], [-4.0, 6.2, 53.82], [-1.45, 10.51, 53.8], [-1.36, 2.37, 52.14], [-2.73, 10.77, 52.13], [-2.25, 4.33, 52.02], [-6.51, 5.31, 52.04], [-3.29, 4.48, 50.35], [-0.8, 8.72, 50.35], [-4.05, 6.27, 50.4], [-1.46, 10.55, 50.4], [-1.4, 2.38, 48.69], [-2.7, 10.8, 48.7], [-2.26, 4.36, 48.7], [-3.44, 12.85, 48.7], [-3.27, 4.48, 47.01], [-0.81, 8.71, 47.01], [-4.06, 6.25, 47.01], [-1.44, 10.55, 47.01], [-1.4, 2.38, 45.32], [-2.7, 10.8, 45.32], [-2.26, 4.36, 45.32], [-3.44, 12.85, 45.32], [-3.27, 4.48, 43.63], [-0.81, 8.71, 43.63], [-4.06, 6.25, 43.63], [-1.44, 10.55, 43.63], [-1.4, 2.38, 41.94], [-2.7, 10.8, 41.94], [-2.26, 4.36, 41.94], [-3.44, 12.85, 41.94], [-3.27, 4.48, 40.25], [-0.81, 8.71, 40.25], [-4.06, 6.25, 40.25], [-1.44, 10.55, 40.25], [-1.4, 2.38, 38.56], [-2.7, 10.8, 38.57], [-2.26, 4.36, 38.56], [-3.44, 12.85, 38.56], [-3.27, 4.48, 36.88], [-0.81, 8.71, 36.88], [-4.06, 6.25, 36.87], [-1.44, 10.55, 36.88], [-1.45, 2.36, 35.13], [-2.67, 10.79, 35.15], [-2.29, 4.36, 35.15], [-6.51, 5.3, 35.18], [-3.29, 4.53, 33.45], [-0.87, 8.76, 33.41], [-4.06, 6.32, 33.39], [-1.5, 10.64, 33.37], [-1.5, 2.19, 31.63], [-2.58, 10.53, 31.47], [-2.21, 4.4, 31.8], [-6.5, 5.35, 31.79]], "largest_force_eV_per_A": 0.08}, "notes_on_the_results": {"warnings": ["Alone, the slab of SiB₃ has states deep in its gap, as a face that isn't fully reconstructed does. Its bare levels, the dipole and the work may therefore be far from a real surface's, and so may the line-up where the crystals hardly bond.", "The crystals have begun to react or mix, and the values include that. These atoms have lost at least half of their shortest bonds to their own crystal, and are bonded to the other: 1 Si of SiB₃ (from B to N)."]}, "run_times": ["structure search with the learned potential PET-MAD and D3 (392 atoms): 1,052 s on 16 vCPUs (AMD EPYC).", "r²SCAN+rVV10 potentials and edges of a bulk crystal in our DFT code, 2 runs (8 to 32 atoms): 4 to 14 s each on 16 vCPUs (AMD EPYC).", "HSE06 band edges of a bulk crystal in our DFT code, 2 runs (8 to 32 atoms): 16 to 22 s each on 16 vCPUs (AMD EPYC, Intel Xeon).", "r²SCAN+rVV10 relaxation of a slab in our DFT code, 6 runs (168 to 392 atoms): 220 to 4,082 s each on 16 vCPUs (Intel Xeon).", "r²SCAN+rVV10 single point of a slab in our DFT code, 2 runs (392 atoms): 282 to 335 s each on 60 vCPUs (Intel Xeon).", "r²SCAN+rVV10 single point of a slab in our DFT code, 3 runs (168 to 224 atoms): 130 to 355 s each on 16 vCPUs (Intel Xeon)."]}